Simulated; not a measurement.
{"series": "OH replaced by X (1.1 per nm², or 2 for each (1×1) cell of the unreconstructed face), on hydroxylated bixbyite In₂O₃(111), with 3.4 bridging OH per nm²", "what_changes": "the halogen X", "about": "These values are gathered from the members' own records, and the series may have further members that aren't given here. A pair of members is compared in the methods that have both. The methods disagree on it if two put it in opposite orders, each by more than any stated margin, and it's otherwise too close to tell if one is within that margin. Signs are counted likewise. A percentage is null where the mean size is within the margin. Agreement between methods doesn't show that they're right.", "quantities": [{"quantity": "the mean energy of OH(surface) + HX(g) → X(surface) + H₂O(g), in eV", "methods_and_checks": ["r²SCAN+rVV10, on the lowest structures that a search on learned potentials and DFT's relaxations found. A mean or a change counts from the starting surface. RPBE, rev-vdW-DF2 and HSE06 are single points on the r²SCAN+rVV10 structures and lattice, and of those only rev-vdW-DF2 has dispersion. The cell keeps the untreated lattice, so a modified layer can be strained. Energies have no zero-point, thermal or spin–orbit terms, and none is a barrier. These values haven't been checked against measurements."], "members": [{"member": "F", "note": "The added atoms lie on the surface, and break none of its back bonds.", "r²SCAN+rVV10": -0.41, "RPBE": -0.48, "rev-vdW-DF2": -0.37, "HSE06": -0.43}, {"member": "Cl", "note": "The added atoms lie on the surface, and break none of its back bonds.", "r²SCAN+rVV10": -1.03, "RPBE": -0.86, "rev-vdW-DF2": -0.94, "HSE06": -1.03}, {"member": "Br", "note": "The added atoms lie on the surface, and break none of its back bonds.", "r²SCAN+rVV10": -1.27, "RPBE": -1.03, "rev-vdW-DF2": -1.15, "HSE06": -1.24}], "agreement": {"margin": 0.03, "all methods": {"on_each_member's_sign": {"agree": 3, "disagree": 0}, "on_each_pair's_order": {"agree": 3, "disagree": 0}}, "RPBE against r²SCAN+rVV10": {"on_each_member's_sign": {"agree": 3, "disagree": 0}, "on_each_pair's_order": {"agree": 3, "disagree": 0}, "mean_difference": 0.113, "mean_absolute_difference_as_percent_of_the_mean_size": 17.7, "mean_absolute_difference_in_changes_between_members_as_percent_of_their_mean_size": 36.0}, "rev-vdW-DF2 against r²SCAN+rVV10": {"on_each_member's_sign": {"agree": 3, "disagree": 0}, "on_each_pair's_order": {"agree": 3, "disagree": 0}, "mean_difference": 0.0833, "mean_absolute_difference_as_percent_of_the_mean_size": 9.2, "mean_absolute_difference_in_changes_between_members_as_percent_of_their_mean_size": 9.3}, "HSE06 against r²SCAN+rVV10": {"on_each_member's_sign": {"agree": 3, "disagree": 0}, "on_each_pair's_order": {"agree": 3, "disagree": 0}, "mean_difference": 0.00333, "mean_absolute_difference_as_percent_of_the_mean_size": 1.8, "mean_absolute_difference_in_changes_between_members_as_percent_of_their_mean_size": 5.8}}}, {"quantity": "the rise of the vacuum level over the slab's inside, in eV", "methods_and_checks": ["r²SCAN+rVV10, on the lowest structures that a search on learned potentials and DFT's relaxations found. A mean or a change counts from the starting surface. RPBE, rev-vdW-DF2 and HSE06 are single points on the r²SCAN+rVV10 structures and lattice, and of those only rev-vdW-DF2 has dispersion. The cell keeps the untreated lattice, so a modified layer can be strained. Energies have no zero-point, thermal or spin–orbit terms, and none is a barrier. These values haven't been checked against measurements."], "members": [{"member": "F", "r²SCAN+rVV10": 0.51, "RPBE": 0.49, "rev-vdW-DF2": 0.5, "HSE06": 0.52}, {"member": "Cl", "r²SCAN+rVV10": 0.71, "RPBE": 0.69, "rev-vdW-DF2": 0.68, "HSE06": 0.73}, {"member": "Br", "r²SCAN+rVV10": 0.72, "RPBE": 0.7, "rev-vdW-DF2": 0.67, "HSE06": 0.74}], "agreement": {"margin": 0.03, "all methods": {"on_each_member's_sign": {"agree": 3, "disagree": 0}, "on_each_pair's_order": {"agree": 2, "disagree": 0, "too_close_to_tell": 1}}, "RPBE against r²SCAN+rVV10": {"on_each_member's_sign": {"agree": 3, "disagree": 0}, "on_each_pair's_order": {"agree": 2, "disagree": 0, "too_close_to_tell": 1}, "mean_difference": -0.02, "mean_absolute_difference_as_percent_of_the_mean_size": 3.1, "mean_absolute_difference_in_changes_between_members_as_percent_of_their_mean_size": 0.0}, "rev-vdW-DF2 against r²SCAN+rVV10": {"on_each_member's_sign": {"agree": 3, "disagree": 0}, "on_each_pair's_order": {"agree": 2, "disagree": 0, "too_close_to_tell": 1}, "mean_difference": -0.03, "mean_absolute_difference_as_percent_of_the_mean_size": 4.6, "mean_absolute_difference_in_changes_between_members_as_percent_of_their_mean_size": 19.0}, "HSE06 against r²SCAN+rVV10": {"on_each_member's_sign": {"agree": 3, "disagree": 0}, "on_each_pair's_order": {"agree": 2, "disagree": 0, "too_close_to_tell": 1}, "mean_difference": 0.0167, "mean_absolute_difference_as_percent_of_the_mean_size": 2.6, "mean_absolute_difference_in_changes_between_members_as_percent_of_their_mean_size": 4.8}}}]}